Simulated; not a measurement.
{"material": "I4/mcm Zr₂Ni(110) on Pnma SnS(100)", "family": "metals on semiconductors and insulators", "design": {"substrate": "SnS", "film": "Zr2Ni", "fit": 1}, "method": "One abrupt interface between two stoichiometric slabs in vacuum, at 0 K, with the film strained to the substrate. Indices are on the axes of each space group's standard setting. Each crystal was relaxed beforehand in r²SCAN+rVV10 in VASP. The learned potential PET-MAD ranked its faces and endings, and with D3 chose the arrangement, and but for magnetic metals and some other magnets set the film's thinning and inner displacements and each slab's far face, which DFT holds as they are. r²SCAN+rVV10 in our DFT code (PAW, 480 eV, dipole correction) relaxed up to 6 Å on each side of the interface, and the same atoms of each slab alone, for up to three pairs of endings. The values are those of the pair with the highest work of separation less the cost of its two cuts, which is the potential's less what the bare slabs gain in DFT. Band edges are those of the unstrained bulk crystals in HSE06, plus any spin–orbit shift, lined up by the atoms' potentials in each slab's middle, and followed to the interface along any field there. The spin–orbit shifts of SnS are from r²SCAN in VASP.", "check_against_measurements": {"summary": "The barriers were compared with published measurements on 249 pairs, whatever face was measured and with a pair's two barriers related by its measured gap, and were 0.45 eV off for electrons and 0.53 for holes (root mean square), with the largest misses on wide gaps. Their differences between two substrates under one metal beat predicting none, though for electrons only narrowly without the gaps of over 5 eV, but those between two metals on one substrate didn't: they were 0.44 eV off against 0.38, though 70% of those measured at 0.2 eV or more had the right sign. The works were compared with those of 62 pairs, mostly from liquid drops on ceramics or glass and then raised by 28% (the median by which the solid metals' calculated surface energies exceed their liquids' measured surface tensions), and were 0.76 J/m² too high on average, most of all on nitrides, SiC and diamond, and their differences were worse than predicting none (1.04 against 0.54 J/m²). The dipole is unchecked. Where two metals' barriers were calculated to differ by 0.65 eV or more, the measured difference was typically a third of that, so a ranking of metals is the calculation's, and may not hold in real contacts. The 25 electron barriers that were calculated at 0.6 eV or less, with 1.5 eV or more for holes, were 0.5 eV too low on average. About a fifth of the library was added after this comparison: most of its magnets, ordered alloys and semimetals, every crystal of over 24 atoms, and those with Pr, Nd or a noble gas. Eleven electron barriers with those metals, seven of them Cr's, were then 0.77 eV off, or 0.43 without Cr on BN, which was 2.2 eV too low. Three more were stopped unfinished.", "properties": {"electron barrier": {"bar": "missed, with an error in a change of substrate of 0.63 eV, against a bar of 0.40 and 1.31 for predicting no change", "least_change_taken_as_resolved": "0.65 eV"}, "hole barrier": {"bar": "missed, with an error in a change of substrate of 0.80 eV, against a bar of 0.40 and 1.71 for predicting no change", "least_change_taken_as_resolved": "0.8 eV"}}, "failed": {"a barrier's change between two metals on one substrate": "an error of 0.44 eV, against a bar of 0.40 and 0.38 for predicting no change", "work of separation": "an error in a change of 1.04 J/m², against a bar of 0.45 and 0.54 for predicting no change"}}, "known_limit": "Against measurements of liquid metals on crystals with a gap, this method's works of separation did worse than predicting no change. They are those of ideal, clean faces, and can be many times the measured ones, above all on diamond, SiC and nitrides.", "warnings": ["Nothing tests how far the two crystals would react in time, or whether this interface could be grown. Other faces, endings or oxygen contents can give very different values."], "caution": "Some of these results are doubtful; see the notes after them.", "substrate": {"formula": "SnS", "space_group": "Pnma", "lattice_lengths_A": [11.164, 3.962, 4.426], "face": "(100)", "cells_in_the_ending": 1, "outer_planes_before_relaxing": "Sn, S at 0.3 Å, S at 2.6 Å, Sn at 2.9 Å", "on_the_relaxed_bare_face": "each element's outermost atom lies at a depth of 0.0 Å for Sn and 0.4 Å for S", "hse06_gap_eV": 1.13, "r2scan_rvv10_gap_without_spin_orbit_coupling_eV": 1.05, "spin_orbit_coupling_included": true, "bare_ionisation_energy_eV": 4.7, "bare_electron_affinity_eV": 3.57}, "film": {"formula": "Zr2Ni", "space_group": "I4/mcm", "lattice_lengths_A": [6.451, 6.451, 5.235], "face": "(110)", "cells_in_the_ending": 1, "outer_planes_before_relaxing": "Zr₂, Zr at 1.5 Å, Ni₂ at 2.3 Å", "on_the_relaxed_bare_face": "each element's outermost atom lies at a depth of 0.0 Å for Zr and 2.1 Å for Ni", "note": "The lattice lengths are the unstrained crystal's, and the bare levels the strained film's.", "bare_work_function_eV": 3.47}, "fit": "3 cells of Zr₂Ni(110) on 4 of SnS(100), with [1-1-3] along [001], in 70.1 Å² and 118 atoms; the film is strained by +0.5% and −2.5% in the plane and +1.3% along its normal", "values": {"electron_barrier_eV": 0.81, "hole_barrier_eV": 0.32, "work_of_separation_J_per_m2": 2.61, "shortest_distance_across_A": 2.44, "interface_dipole_eV": -0.91}, "standard_errors": {}, "definitions": {"electron_barrier_eV": "The substrate's conduction edge less the Fermi level.", "hole_barrier_eV": "The Fermi level less the substrate's valence edge.", "work_of_separation_J_per_m2": "The energy to part the interface into two relaxed slabs, with the film still strained.", "shortest_distance_across_A": "The shortest distance between an atom of the substrate and one of the film.", "interface_dipole_eV": "How far joining raises the film's levels against the substrate's, from where a common vacuum level puts them."}, "search": ["the learned potential PET-MAD, with D3's dispersion, relaxed 32 placings of 2 pairs of endings, and has a work of separation of 2.59 J/m² for this one", "SnS ends, before relaxing and in one cell of its face, in Sn, S at 0.3 Å, S at 2.6 Å, Sn at 2.9 Å", "Zr₂Ni ends, before relaxing and in one cell of its face, in Zr₂, Zr at 1.5 Å, Ni₂ at 2.3 Å"], "other_endings": ["in the same DFT with Zr₂Ni ending in Zr, Ni₂ at 0.8 Å, Zr at 1.6 Å, which ranks 0.61 J/m² behind: electron barrier 0.55 eV, hole barrier 0.58 eV, dipole −0.48 eV and work of separation 1.99 J/m², with a bare work function of 3.64 eV for Zr₂Ni and Ni–S nearest across (its joined cell's furthest atom, of Sn, moved 0.92 Å; less sure, for the start of a reaction or of mixing)"], "bonding": "shortest distance across 2.44 Å (Zr–S, the film's atom first); contacts within 1.17 times their covalent radii and 0.7 Å of both atoms' shortest: Zr–S 14.3 per nm² at 2.44–2.99 Å, Zr–Sn 17.1 per nm² at 2.87–3.41 Å", "structure": {"cell_A": [[0.0, 8.852, 0.0], [-7.924, -4.426, 0.0], [0.0, 0.0, 48.0]], "symbols": "Sn S S Sn Sn S S Sn Sn S S Sn Sn S S Sn Sn S S Sn Sn S S Sn Sn S S Sn Sn S S Sn Sn S S Sn Sn S S Sn Sn S S Sn Sn S S Sn Sn S S Sn Sn S S Sn Sn S S Sn Sn S S Sn Zr Ni Ni Zr Zr Zr Zr Ni Ni Zr Zr Zr Zr Ni Ni Zr Zr Zr Zr Ni Ni Zr Zr Zr Zr Ni Ni Zr Zr Zr Zr Ni Ni Zr Zr Zr Zr Ni Ni Zr Zr Zr Zr Ni Ni Zr Zr Zr Zr Ni Ni Zr Zr Zr", "substrate_atoms": 64, "positions_from_the_learned_potential_A": [[-1.0, 3.97, 6.99], [-2.98, 2.23, 7.35], [-1.0, 4.43, 9.55], [-2.98, 1.74, 9.9], [-0.99, 2.77, 12.6], [-2.97, 0.07, 12.94], [-0.99, 2.28, 15.19], [-2.97, 0.56, 15.53], [-0.99, 3.87, 18.18], [-2.97, 2.14, 18.53], [-0.99, 4.36, 20.77], [-2.97, 1.66, 21.12], [-0.83, 3.04, 23.55], [-3.15, 0.39, 23.79], [-0.02, 2.84, 26.48], [-2.66, 2.69, 27.31], [-1.0, -0.46, 6.99], [-2.98, 6.66, 7.35], [-1.0, 0.01, 9.55], [-2.98, 6.16, 9.9], [-0.99, 7.2, 12.6], [-2.97, 4.5, 12.94], [-0.99, 6.71, 15.19], [-2.97, 4.98, 15.53], [-0.99, 8.3, 18.18], [-2.97, 6.57, 18.53], [-0.99, -0.07, 20.77], [-2.97, 6.08, 21.12], [-1.21, 7.47, 24.53], [-2.96, 4.34, 24.17], [-1.79, 0.26, 26.66], [-3.55, 5.92, 26.24], [-4.96, -0.46, 6.99], [-6.94, -2.19, 7.35], [-4.96, 0.01, 9.55], [-6.94, -2.69, 9.9], [-4.95, -1.66, 12.6], [-6.93, 4.5, 12.94], [-4.95, -2.14, 15.19], [-6.93, -3.87, 15.53], [-4.95, -0.56, 18.18], [-6.93, -2.28, 18.53], [-4.95, -0.07, 20.77], [-6.93, -2.77, 21.12], [-4.95, -1.32, 23.52], [-7.03, 4.5, 23.99], [-5.17, -0.94, 27.82], [-6.34, -3.51, 26.18], [-4.96, 3.97, 6.99], [-6.94, 2.23, 7.35], [-4.96, 4.43, 9.55], [-6.94, 1.74, 9.9], [-4.95, 2.77, 12.6], [-6.93, 0.07, 12.94], [-4.95, 2.28, 15.19], [-6.93, 0.56, 15.53], [-4.95, 3.87, 18.18], [-6.93, 2.14, 18.53], [-4.95, 4.36, 20.77], [-6.93, 1.66, 21.12], [-4.88, 2.6, 23.77], [-6.9, 0.3, 23.93], [-5.12, 2.38, 26.55], [-0.08, 6.74, 27.35], [-6.64, 0.22, 41.01], [-5.33, 2.43, 40.35], [-4.0, 0.22, 40.36], [-0.04, 6.85, 39.49], [-5.34, 0.93, 38.07], [-0.02, 3.92, 38.08], [-0.04, 6.85, 36.54], [-4.0, 0.21, 35.72], [-5.32, 2.43, 35.72], [-6.64, 0.21, 34.92], [-6.66, 3.17, 33.42], [-1.34, 6.13, 33.4], [-6.59, 0.23, 31.88], [-5.3, 2.52, 31.1], [-3.99, 0.23, 31.11], [-0.01, 6.92, 30.25], [-5.28, 1.25, 28.88], [-7.7, -0.5, 28.74], [-1.36, 0.22, 41.01], [-0.04, 2.43, 40.35], [-6.64, 4.64, 40.36], [-2.68, 2.42, 39.49], [-0.06, 0.93, 38.07], [-2.66, -0.5, 38.08], [-2.68, 2.42, 36.54], [-6.64, 4.64, 35.72], [-0.04, 2.43, 35.72], [-1.36, 0.21, 34.92], [-1.36, 3.14, 33.4], [-3.98, 1.71, 33.42], [-1.36, 0.2, 31.88], [-7.92, -1.99, 31.0], [-6.64, 4.68, 31.0], [-2.62, 2.39, 30.29], [-0.15, 0.89, 28.64], [-2.79, -0.58, 28.77], [-4.0, 4.64, 41.01], [-2.68, 6.86, 40.35], [-1.36, 4.64, 40.36], [-5.33, -2.0, 39.49], [-2.7, 5.36, 38.07], [-5.3, 3.92, 38.08], [-5.32, -2.0, 36.54], [-1.36, 4.64, 35.72], [-2.68, 6.85, 35.72], [-4.0, 4.64, 34.92], [-4.02, -1.29, 33.42], [-6.63, -2.72, 33.38], [-4.0, 4.64, 31.9], [-2.69, 6.84, 31.06], [-1.29, 4.63, 31.08], [-5.33, -2.02, 30.15], [-2.5, 5.26, 28.96], [-5.33, 4.09, 28.64]], "relaxed_positions_A": [[-1.0, 3.97, 6.99], [-2.98, 2.23, 7.35], [-1.0, 4.43, 9.55], [-2.98, 1.74, 9.9], [-0.99, 2.77, 12.6], [-2.97, 0.07, 12.94], [-0.99, 2.28, 15.19], [-2.97, 0.56, 15.53], [-0.99, 3.87, 18.18], [-2.97, 2.14, 18.53], [-0.99, 4.36, 20.77], [-2.97, 1.66, 21.12], [-0.82, 2.98, 23.69], [-3.15, 0.38, 23.83], [0.06, 2.86, 26.45], [-2.68, 2.67, 27.52], [-1.0, -0.46, 6.99], [-2.98, 6.66, 7.35], [-1.0, 0.01, 9.55], [-2.98, 6.16, 9.9], [-0.99, 7.2, 12.6], [-2.97, 4.5, 12.94], [-0.99, 6.71, 15.19], [-2.97, 4.98, 15.53], [-0.99, 8.3, 18.18], [-2.97, 6.57, 18.53], [-0.99, -0.07, 20.77], [-2.97, 6.08, 21.12], [-1.16, 7.48, 24.72], [-2.97, 4.31, 24.21], [-1.81, 0.35, 26.69], [-3.5, 5.78, 26.28], [-4.96, -0.46, 6.99], [-6.94, -2.19, 7.35], [-4.96, 0.01, 9.55], [-6.94, -2.69, 9.9], [-4.95, -1.66, 12.6], [-6.93, 4.5, 12.94], [-4.95, -2.14, 15.19], [-6.93, -3.87, 15.53], [-4.95, -0.56, 18.18], [-6.93, -2.28, 18.53], [-4.95, -0.07, 20.77], [-6.93, -2.77, 21.12], [-4.98, -1.27, 23.46], [-7.02, 4.48, 24.04], [-5.14, -0.97, 27.83], [-6.31, -3.55, 26.23], [-4.96, 3.97, 6.99], [-6.94, 2.23, 7.35], [-4.96, 4.43, 9.55], [-6.94, 1.74, 9.9], [-4.95, 2.77, 12.6], [-6.93, 0.07, 12.94], [-4.95, 2.28, 15.19], [-6.93, 0.56, 15.53], [-4.95, 3.87, 18.18], [-6.93, 2.14, 18.53], [-4.95, 4.36, 20.77], [-6.93, 1.66, 21.12], [-4.89, 2.53, 23.81], [-6.93, 0.34, 23.92], [-5.08, 2.33, 26.59], [-0.0, 6.74, 27.48], [-6.66, 0.19, 41.05], [-5.34, 2.4, 40.38], [-4.02, 0.19, 40.4], [-0.06, 6.83, 39.53], [-5.36, 0.9, 38.11], [-0.03, 3.9, 38.11], [-0.05, 6.83, 36.57], [-4.01, 0.19, 35.76], [-5.33, 2.4, 35.76], [-6.66, 0.19, 34.95], [-6.71, 3.14, 33.46], [-1.36, 6.1, 33.44], [-6.6, 0.18, 31.89], [-5.31, 2.5, 31.18], [-3.98, 0.21, 31.14], [0.01, 6.9, 30.34], [-5.28, 1.19, 28.95], [-7.76, -0.52, 28.73], [-1.37, 0.19, 41.05], [-0.06, 2.4, 40.38], [-6.66, 4.62, 40.4], [-2.7, 2.4, 39.53], [-0.08, 0.9, 38.11], [-2.67, -0.53, 38.11], [-2.7, 2.4, 36.57], [-6.66, 4.61, 35.76], [-0.05, 2.4, 35.76], [-1.37, 0.19, 34.95], [-1.41, 3.12, 33.45], [-3.99, 1.67, 33.46], [-1.36, 0.21, 31.92], [-7.91, -2.02, 31.05], [-6.63, 4.66, 31.05], [-2.62, 2.42, 30.4], [-0.11, 0.92, 28.73], [-2.73, -0.57, 28.81], [-4.01, 4.62, 41.05], [-2.7, 6.83, 40.38], [-1.38, 4.62, 40.4], [-5.34, -2.03, 39.53], [-2.72, 5.33, 38.11], [-5.32, 3.9, 38.11], [-5.34, -2.03, 36.57], [-1.37, 4.61, 35.76], [-2.69, 6.83, 35.76], [-4.01, 4.61, 34.95], [-4.06, -1.31, 33.44], [-6.63, -2.75, 33.41], [-4.01, 4.64, 31.94], [-2.68, 6.85, 31.14], [-1.27, 4.63, 31.15], [-5.31, -2.05, 30.13], [-2.49, 5.31, 29.02], [-5.24, 4.0, 28.74]], "largest_force_eV_per_A": 0.065}, "notes_on_the_results": {"warnings": ["The joined cell has rearranged, moving an atom of S in SnS by 2.6 Å, and another search could end elsewhere.", "The comparison with measurements had no search of the whole zone, and took every spin–orbit shift from r²SCAN, so it doesn't test how the edges of SnS are found here."]}, "run_times": ["structure search with the learned potential PET-MAD and D3 (118 atoms): 310 s on 16 vCPUs (Intel Xeon).", "r²SCAN+rVV10 potentials and edges of a bulk crystal in our DFT code (8 atoms): 8 s on 16 vCPUs (Intel Xeon).", "HSE06 band edges of a bulk crystal in our DFT code (8 atoms): 20 s on 16 vCPUs (Intel Xeon).", "r²SCAN+rVV10 relaxation of a slab in our DFT code, 5 runs (54 to 118 atoms): 74 to 663 s each on 16 vCPUs (Intel Xeon).", "r²SCAN+rVV10 single point of a slab in our DFT code, 5 runs (54 to 118 atoms): 46 to 616 s each on 16 vCPUs (Intel Xeon).", "HSE06 band edges of SnS, at listed points and over the zone, in our DFT code (8 atoms): 13 s on 16 vCPUs (AMD EPYC)."]}